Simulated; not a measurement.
{"material": "Im-3m Fe(110) on P4₂/mnm MgF₂(100)", "family": "metals on semiconductors and insulators", "design": {"substrate": "MgF2", "film": "Fe", "fit": 1}, "method": "One abrupt interface between two stoichiometric slabs in vacuum, at 0 K, with the film strained to the substrate. Indices are on the axes of each space group's standard setting. Each crystal was relaxed beforehand in r²SCAN+rVV10 in VASP. The learned potential PET-MAD ranked its faces and endings, and with D3 chose the arrangement, and but for magnetic metals and some other magnets set the film's thinning and inner displacements and each slab's far face, which DFT holds as they are. r²SCAN+rVV10 in our DFT code (PAW, 480 eV, dipole correction) relaxed up to 6 Å on each side of the interface, and the same atoms of each slab alone, for up to three pairs of endings. The values are those of the pair with the highest work of separation less the cost of its two cuts, which is the potential's less what the bare slabs gain in DFT. Band edges are those of the unstrained bulk crystals in HSE06, plus any spin–orbit shift from r²SCAN in VASP, lined up by the atoms' potentials in each slab's middle, and followed to the interface along any field there.", "check_against_measurements": {"summary": "The barriers were compared with published measurements on 249 pairs, whatever face was measured and with a pair's two barriers related by its measured gap, and were 0.45 eV off for electrons and 0.53 for holes (root mean square), with the largest misses on wide gaps. Their differences between two substrates under one metal beat predicting none, though for electrons only narrowly without the gaps of over 5 eV, but those between two metals on one substrate didn't: they were 0.44 eV off against 0.38, though 70% of those measured at 0.2 eV or more had the right sign. The works were compared with those of 62 pairs, mostly from liquid drops on ceramics or glass and then raised by 28% (the median by which the solid metals' calculated surface energies exceed their liquids' measured surface tensions), and were 0.76 J/m² too high on average, most of all on nitrides, SiC and diamond, and their differences were worse than predicting none (1.04 against 0.54 J/m²). The dipole is unchecked. Where two metals' barriers were calculated to differ by 0.65 eV or more, the measured difference was typically a third of that, so a ranking of metals is the calculation's, and may not hold in real contacts. The 25 electron barriers that were calculated at 0.6 eV or less, with 1.5 eV or more for holes, were 0.5 eV too low on average. About a fifth of the library was added after this comparison: most of its magnets, ordered alloys and semimetals, every crystal of over 24 atoms, and those with Pr, Nd or a noble gas. Eleven electron barriers with those metals, seven of them Cr's, were then 0.77 eV off, or 0.43 without Cr on BN, which was 2.2 eV too low. Three more were stopped unfinished.", "properties": {"electron barrier": {"bar": "missed, with an error in a change of substrate of 0.63 eV, against a bar of 0.40 and 1.31 for predicting no change", "least_change_taken_as_resolved": "0.65 eV"}, "hole barrier": {"bar": "missed, with an error in a change of substrate of 0.80 eV, against a bar of 0.40 and 1.71 for predicting no change", "least_change_taken_as_resolved": "0.8 eV"}}, "failed": {"a barrier's change between two metals on one substrate": "an error of 0.44 eV, against a bar of 0.40 and 0.38 for predicting no change", "work of separation": "an error in a change of 1.04 J/m², against a bar of 0.45 and 0.54 for predicting no change"}}, "known_limit": "Against measurements of liquid metals on crystals with a gap, this method's works of separation did worse than predicting no change. They are those of ideal, clean faces, and can be many times the measured ones, above all on diamond, SiC and nitrides.", "warnings": ["Nothing tests how far the two crystals would react in time, or whether this interface could be grown. Other faces, endings or oxygen contents can give very different values."], "substrate": {"formula": "MgF2", "space_group": "P4_2/mnm", "lattice_lengths_A": [4.586, 4.586, 3.027], "face": "(100)", "cells_in_the_ending": 1, "outer_planes_before_relaxing": "F, Mg at 0.9 Å, F at 1.8 Å, F at 2.3 Å", "on_the_relaxed_bare_face": "each element's outermost atom lies at a depth of 0.0 Å for F and 1.0 Å for Mg", "hse06_gap_eV": 9.63, "r2scan_rvv10_gap_without_spin_orbit_coupling_eV": 8.14, "spin_orbit_coupling_included": false, "bare_ionisation_energy_eV": 11.62, "bare_electron_affinity_eV": 1.98}, "film": {"formula": "Fe", "space_group": "Im-3m", "lattice_lengths_A": [2.855, 2.855, 2.855], "face": "(110)", "cells_in_the_ending": 1, "outer_planes_before_relaxing": "Fe, Fe at 2.0 Å", "note": "The lattice lengths are the unstrained crystal's, and the bare levels the strained film's.", "bare_work_function_eV": 5.09}, "fit": "10 cells of Fe(110) on 4 of MgF₂(100), with [001] along [01-1], in 55.5 Å² and 156 atoms; the film is strained by +0.4% and −4.0% in the plane and +2.0% along its normal", "values": {"electron_barrier_eV": 2.87, "hole_barrier_eV": 6.76, "work_of_separation_J_per_m2": 0.6, "shortest_distance_across_A": 2.11, "interface_dipole_eV": 0.24}, "standard_errors": {}, "definitions": {"electron_barrier_eV": "The substrate's conduction edge less the Fermi level.", "hole_barrier_eV": "The Fermi level less the substrate's valence edge.", "work_of_separation_J_per_m2": "The energy to part the interface into two relaxed slabs, with the film still strained.", "shortest_distance_across_A": "The shortest distance between an atom of the substrate and one of the film.", "interface_dipole_eV": "How far joining raises the film's levels against the substrate's, from where a common vacuum level puts them."}, "search": ["the learned potential PET-MAD, with D3's dispersion, relaxed 32 placings, and has a work of separation of 0.96 J/m² for this one", "MgF₂ ends, before relaxing and in one cell of its face, in F, Mg at 0.9 Å, F at 1.8 Å, F at 2.3 Å", "the potential has no spin, and was given Cr in place of Fe", "in the search, ferromagnetic Fe kept its bulk's structure throughout"], "other_endings": [], "bonding": "shortest distance across 2.11 Å (Fe–F, the film's atom first); contacts within 1.17 times their covalent radii and 0.7 Å of both atoms' shortest: Fe–F 5.4 per nm² at 2.11–2.19 Å, Fe–Mg 3.6 per nm² at 2.99–3.01 Å", "structure": {"cell_A": [[3.027, 4.586, 0.0], [-9.08, 4.586, 0.0], [0.0, 0.0, 44.8]], "symbols": "F Mg F F Mg F F Mg F F Mg F F Mg F F Mg F F Mg F F Mg F F Mg F F Mg F F Mg F F Mg F F Mg F F Mg F F Mg F F Mg F F Mg F F Mg F F Mg F F Mg F F Mg F F Mg F F Mg F F Mg F F Mg F F Mg F F Mg F F Mg F F Mg F F Mg F F Mg F F Mg F Fe Fe Fe Fe Fe Fe Fe Fe Fe Fe Fe Fe Fe Fe Fe Fe Fe Fe Fe Fe Fe Fe Fe Fe Fe Fe Fe Fe Fe Fe Fe Fe Fe Fe Fe Fe Fe Fe Fe Fe Fe Fe Fe Fe Fe Fe Fe Fe Fe Fe Fe Fe Fe Fe Fe Fe Fe Fe Fe Fe", "substrate_atoms": 96, "positions_from_the_learned_potential_A": [[-6.05, 6.22, 7.3], [-4.54, 6.82, 8.28], [-6.05, 7.89, 9.13], [-4.54, 5.54, 9.74], [-6.05, 4.59, 10.62], [-4.54, 8.25, 11.51], [-6.05, 5.96, 12.03], [-4.54, 6.88, 12.93], [-6.05, 7.78, 13.83], [-4.54, 5.49, 14.32], [-6.05, 4.59, 15.22], [-4.54, 8.27, 16.13], [-6.05, 5.97, 16.61], [-4.54, 6.88, 17.51], [-6.05, 7.78, 18.42], [-4.54, 5.49, 18.9], [-6.05, 4.59, 19.81], [-4.54, 8.25, 20.71], [-6.05, 5.94, 21.26], [-4.54, 6.88, 22.11], [-6.05, 7.82, 23.01], [-4.53, 5.59, 23.64], [-6.02, 4.57, 24.45], [-4.56, 8.1, 25.3], [-3.03, 6.22, 7.3], [-1.51, 6.82, 8.28], [-6.05, 3.31, 9.13], [-1.51, 5.54, 9.74], [-3.03, 4.59, 10.62], [-4.54, 3.66, 11.51], [-3.03, 5.96, 12.03], [-1.51, 6.88, 12.93], [-6.05, 3.2, 13.83], [-1.51, 5.49, 14.32], [-3.03, 4.59, 15.22], [-4.54, 3.68, 16.13], [-3.03, 5.97, 16.61], [-1.51, 6.88, 17.51], [-6.05, 3.2, 18.42], [-1.51, 5.49, 18.9], [-3.03, 4.59, 19.81], [-4.56, 3.66, 20.71], [-3.02, 5.94, 21.27], [-4.54, 2.31, 22.11], [-6.06, 3.24, 23.02], [-1.51, 5.6, 23.64], [-3.0, 4.57, 24.42], [-4.45, 3.53, 25.15], [-0.0, 1.64, 7.3], [-7.57, 6.82, 8.28], [-0.0, 3.31, 9.13], [-7.57, 5.54, 9.74], [-0.0, 0.0, 10.62], [1.51, 3.66, 11.51], [0.0, 1.37, 12.03], [1.51, 2.29, 12.93], [0.0, 3.2, 13.83], [-7.57, 5.49, 14.32], [0.0, 0.0, 15.22], [1.51, 3.68, 16.13], [-0.0, 1.39, 16.61], [1.51, 2.29, 17.51], [0.0, 3.2, 18.42], [-7.57, 5.49, 18.9], [0.0, 0.0, 19.81], [1.53, 3.65, 20.71], [0.0, 1.32, 21.28], [-7.56, 6.88, 22.11], [-0.0, 3.24, 22.97], [-7.55, 5.56, 23.64], [3.0, 4.57, 24.43], [1.45, 3.49, 25.16], [-3.03, 1.64, 7.3], [-1.51, 2.24, 8.28], [-3.03, 3.31, 9.13], [-1.51, 0.95, 9.74], [-0.0, 4.59, 10.62], [-1.51, 3.66, 11.51], [0.0, 5.96, 12.03], [-1.51, 2.29, 12.93], [-3.03, 3.2, 13.83], [-1.51, 0.9, 14.32], [0.0, 4.59, 15.22], [-1.51, 3.68, 16.13], [-0.0, 5.97, 16.61], [-1.51, 2.29, 17.51], [-3.03, 3.2, 18.42], [-1.51, 0.9, 18.9], [0.0, 4.59, 19.81], [-1.51, 3.65, 20.7], [-0.01, 5.93, 21.26], [-1.52, 2.3, 22.1], [-3.01, 3.28, 22.95], [-1.52, 1.0, 23.64], [-0.02, 4.56, 24.42], [-1.51, 3.5, 25.11], [-8.05, 4.87, 37.5], [-5.78, 8.31, 35.44], [-8.05, 4.87, 33.38], [-5.78, 8.31, 31.32], [-8.05, 4.87, 29.26], [-5.78, 8.31, 27.21], [-2.3, 2.58, 37.5], [-0.03, 6.01, 35.44], [-2.3, 2.58, 33.38], [-0.03, 6.01, 31.32], [-2.3, 2.58, 29.26], [-0.03, 6.01, 27.21], [0.12, 2.58, 37.5], [-0.64, 1.43, 35.44], [0.12, 2.58, 33.38], [-0.64, 1.43, 31.32], [0.12, 2.58, 29.26], [-0.64, 1.43, 27.21], [-6.54, 7.16, 37.5], [-7.3, 6.01, 35.44], [-6.54, 7.16, 33.38], [-7.3, 6.01, 31.32], [-6.54, 7.16, 29.26], [-7.3, 6.01, 27.21], [-5.63, 4.87, 37.5], [-6.39, 3.72, 35.44], [-5.63, 4.87, 33.38], [-6.39, 3.72, 31.32], [-5.63, 4.87, 29.26], [-6.39, 3.72, 27.21], [-3.21, 4.87, 37.5], [-3.97, 3.72, 35.44], [-3.21, 4.87, 33.38], [-3.97, 3.72, 31.32], [-3.21, 4.87, 29.26], [-3.97, 3.72, 27.21], [-0.79, 4.87, 37.5], [-1.55, 3.72, 35.44], [-0.79, 4.87, 33.38], [-1.55, 3.72, 31.32], [-0.79, 4.87, 29.26], [-1.55, 3.72, 27.21], [1.63, 4.87, 37.5], [0.87, 3.72, 35.44], [1.63, 4.87, 33.38], [0.87, 3.72, 31.32], [1.63, 4.87, 29.26], [0.87, 3.72, 27.21], [-4.12, 7.16, 37.5], [-4.88, 6.01, 35.44], [-4.12, 7.16, 33.38], [-4.88, 6.01, 31.32], [-4.12, 7.16, 29.26], [-4.88, 6.01, 27.21], [-4.72, 2.58, 37.5], [-2.45, 6.01, 35.44], [-4.72, 2.58, 33.38], [-2.45, 6.01, 31.32], [-4.72, 2.58, 29.26], [-2.45, 6.01, 27.21]], "relaxed_positions_A": [[-6.05, 6.22, 7.3], [-4.54, 6.82, 8.28], [-6.05, 7.89, 9.13], [-4.54, 5.54, 9.74], [-6.05, 4.59, 10.62], [-4.54, 8.25, 11.51], [-6.05, 5.96, 12.03], [-4.54, 6.88, 12.93], [-6.05, 7.78, 13.83], [-4.54, 5.49, 14.32], [-6.05, 4.59, 15.22], [-4.54, 8.27, 16.13], [-6.05, 5.97, 16.61], [-4.54, 6.88, 17.51], [-6.05, 7.78, 18.42], [-4.54, 5.49, 18.9], [-6.05, 4.59, 19.81], [-4.54, 8.24, 20.69], [-6.05, 5.93, 21.26], [-4.54, 6.9, 22.13], [-6.05, 7.85, 22.98], [-4.54, 5.59, 23.65], [-6.04, 4.56, 24.45], [-4.53, 8.15, 25.27], [-3.03, 6.22, 7.3], [-1.51, 6.82, 8.28], [-6.05, 3.31, 9.13], [-1.51, 5.54, 9.74], [-3.03, 4.59, 10.62], [-4.54, 3.66, 11.51], [-3.03, 5.96, 12.03], [-1.51, 6.88, 12.93], [-6.05, 3.2, 13.83], [-1.51, 5.49, 14.32], [-3.03, 4.59, 15.22], [-4.54, 3.68, 16.13], [-3.03, 5.97, 16.61], [-1.51, 6.88, 17.51], [-6.05, 3.2, 18.42], [-1.51, 5.49, 18.9], [-3.03, 4.59, 19.81], [-4.54, 3.65, 20.68], [-3.03, 5.94, 21.26], [-4.54, 2.31, 22.12], [-6.05, 3.28, 22.96], [-1.51, 5.6, 23.63], [-3.02, 4.57, 24.42], [-4.5, 3.53, 25.19], [-0.0, 1.64, 7.3], [-7.57, 6.82, 8.28], [-0.0, 3.31, 9.13], [-7.57, 5.54, 9.74], [-0.0, 0.0, 10.62], [1.51, 3.66, 11.51], [0.0, 1.37, 12.03], [1.51, 2.29, 12.93], [0.0, 3.2, 13.83], [-7.57, 5.49, 14.32], [0.0, 0.0, 15.22], [1.51, 3.68, 16.13], [0.0, 1.39, 16.61], [1.51, 2.29, 17.51], [0.0, 3.2, 18.42], [-7.57, 5.49, 18.9], [0.0, 0.0, 19.81], [1.52, 3.65, 20.69], [0.0, 1.35, 21.25], [-7.56, 6.89, 22.14], [0.0, 3.29, 22.92], [-7.57, 5.58, 23.66], [3.02, 4.55, 24.47], [1.47, 3.54, 25.19], [-3.03, 1.64, 7.3], [-1.51, 2.24, 8.28], [-3.03, 3.31, 9.13], [-1.51, 0.95, 9.74], [-0.0, 4.59, 10.62], [-1.51, 3.66, 11.51], [0.0, 5.96, 12.03], [-1.51, 2.29, 12.93], [-3.03, 3.2, 13.83], [-1.51, 0.9, 14.32], [0.0, 4.59, 15.22], [-1.51, 3.68, 16.13], [0.0, 5.97, 16.61], [-1.51, 2.29, 17.51], [-3.03, 3.2, 18.42], [-1.51, 0.9, 18.9], [0.0, 4.59, 19.81], [-1.51, 3.64, 20.68], [-0.0, 5.93, 21.26], [-1.51, 2.3, 22.12], [-3.03, 3.29, 22.93], [-1.51, 1.0, 23.64], [-0.01, 4.56, 24.41], [-1.51, 3.53, 25.14], [-8.07, 5.03, 37.63], [-5.8, 8.47, 35.57], [-8.07, 5.03, 33.51], [-5.8, 8.47, 31.46], [-8.07, 5.05, 29.42], [-5.76, 8.5, 27.4], [-2.32, 2.73, 37.63], [-0.05, 6.17, 35.57], [-2.32, 2.73, 33.51], [-0.05, 6.18, 31.44], [-2.3, 2.76, 29.38], [-0.03, 6.16, 27.4], [0.11, 2.73, 37.63], [-0.65, 1.59, 35.57], [0.11, 2.73, 33.51], [-0.65, 1.6, 31.45], [0.12, 2.76, 29.39], [-0.63, 1.6, 27.41], [-6.55, 7.32, 37.63], [-7.31, 6.17, 35.57], [-6.55, 7.32, 33.51], [-7.31, 6.18, 31.46], [-6.55, 7.33, 29.41], [-7.3, 6.18, 27.37], [-5.64, 5.03, 37.63], [-6.4, 3.88, 35.57], [-5.64, 5.03, 33.51], [-6.41, 3.88, 31.45], [-5.65, 5.03, 29.41], [-6.4, 3.9, 27.35], [-3.22, 5.03, 37.63], [-3.98, 3.88, 35.57], [-3.22, 5.03, 33.51], [-3.98, 3.88, 31.45], [-3.23, 5.02, 29.39], [-3.98, 3.91, 27.25], [-0.8, 5.03, 37.63], [-1.56, 3.88, 35.57], [-0.8, 5.03, 33.51], [-1.56, 3.88, 31.45], [-0.81, 5.03, 29.39], [-1.52, 3.91, 27.21], [1.62, 5.03, 37.63], [0.86, 3.88, 35.57], [1.62, 5.03, 33.51], [0.86, 3.88, 31.46], [1.61, 5.04, 29.41], [0.93, 3.92, 27.28], [-4.13, 7.32, 37.63], [-4.89, 6.17, 35.57], [-4.13, 7.32, 33.51], [-4.89, 6.18, 31.45], [-4.12, 7.32, 29.39], [-4.88, 6.15, 27.35], [-4.74, 2.73, 37.63], [-2.47, 6.17, 35.57], [-4.74, 2.73, 33.51], [-2.47, 6.18, 31.44], [-4.73, 2.74, 29.38], [-2.45, 6.14, 27.38]], "largest_force_eV_per_A": 0.068}, "run_times": ["structure search with the learned potential PET-MAD and D3 (156 atoms): 175 s on 16 vCPUs (AMD EPYC).", "r²SCAN+rVV10 potentials and edges of a bulk crystal in our DFT code (6 atoms): 3 s on 16 vCPUs (AMD EPYC).", "HSE06 band edges of a bulk crystal in our DFT code (6 atoms): 5 s on 16 vCPUs (Intel Xeon).", "r²SCAN+rVV10 relaxation of a slab in our DFT code, 3 runs (60 to 156 atoms): 58 to 3,503 s each on 16 vCPUs (AMD EPYC, Intel Xeon).", "r²SCAN+rVV10 single point of a slab in our DFT code (156 atoms): 553 s on 60 vCPUs (AMD EPYC).", "r²SCAN+rVV10 single point of a slab in our DFT code, 2 runs (60 to 96 atoms): 47 to 95 s each on 16 vCPUs (AMD EPYC)."]}